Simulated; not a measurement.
{"series": "Core-level shifts of the host's atoms around a guest on a site of Si next to C on a site of Si in 4H-SiC", "what_changes": "the guest and the charge, and with them at times the shape or the kind of site", "about": "These values are gathered from the members' own records, and the series may have further members that aren't given here. A pair of members is compared in the methods that have both. The methods disagree on it if two put it in opposite orders, each by more than any stated margin, and it's otherwise too close to tell if one is within that margin. Signs are counted likewise. A percentage is null where the mean size is within the margin. Agreement between methods doesn't show that they're right.", "quantities": [{"quantity": "the C 1s shift of any C that is bonded to H, or else of the defect's own C, or else of the one whose bonds it changes most, or if our count of bonds finds none, of the one within 5.5 Å that has the largest initial-state shift, against its own site in the perfect crystal (or, if it's on none, the mean of the sites), in eV", "methods_and_checks": ["Each is a ΔSCF shift in VASP, with a whole core hole, on r²SCAN's structure in a cell of 160 sites, and is positive for a higher binding energy. A small v is a vacancy. This method missed its lab check: r²SCAN's shifts of hosts' atoms were a mean 56% off those measured for the same bonds at surfaces, at interfaces and in films, mostly too large at charged defects and too small at neutral ones, and its shifts of guests were 89% off. That of Si–H in silicon had the wrong sign, and no metal's line was checked."], "members": [{"member": "Al_Si–C_Si(-1)", "note": "The C is part of the defect itself, on no site of C's own or sharing one, and has 4 C at 1.63 to 1.69 Å. The site of Si that holds C is of kind 1 of 2, which has 4 C at 1.88 to 1.89 Å in the perfect crystal. The site of Si that holds Al is of kind 1 of 2, which has 4 C at 1.88 to 1.89 Å in the perfect crystal.", "r²SCAN": 2.94, "HSE06": 3.0, "PBEsol": 2.8}, {"member": "As_Si–C_Si(+1)", "note": "The C is part of the defect itself, on no site of C's own or sharing one, and has 4 C at 1.67 to 1.68 Å. The site of Si that holds As is of kind 1 of 2, which has 4 C at 1.88 to 1.89 Å in the perfect crystal. The site of Si that holds C is of kind 1 of 2, which has 4 C at 1.88 to 1.89 Å in the perfect crystal.", "r²SCAN": 3.9, "HSE06": 3.97, "PBEsol": 3.74}, {"member": "B_Si–C_Si(+1)", "note": "The C is part of the defect itself, on no site of C's own or sharing one, and has 4 C at 1.50 to 1.86 Å. The site of Si that holds C is of kind 1 of 2, which has 4 C at 1.88 to 1.89 Å in the perfect crystal. The site of Si that holds B is of kind 1 of 2, which has 4 C at 1.88 to 1.89 Å in the perfect crystal.", "r²SCAN": 3.99, "HSE06": 4.17, "PBEsol": 3.75}, {"member": "C_Si–Ga_Si(-1)", "note": "The C is part of the defect itself, on no site of C's own or sharing one, and has 4 C at 1.63 to 1.69 Å. The site of Si that holds Ga is of kind 2 of 2, which has 4 C at 1.89 to 1.90 Å in the perfect crystal. The site of Si that holds C is of kind 1 of 2, which has 4 C at 1.88 to 1.89 Å in the perfect crystal.", "r²SCAN": 2.93, "HSE06": 3.0, "PBEsol": 2.8}, {"member": "C_Si–Ge_Si(0)", "note": "The C is part of the defect itself, on no site of C's own or sharing one, and has 4 C at 1.65 to 1.68 Å. The site of Si that holds Ge is of kind 2 of 2, which has 4 C at 1.89 to 1.90 Å in the perfect crystal. The site of Si that holds C is of kind 1 of 2, which has 4 C at 1.88 to 1.89 Å in the perfect crystal.", "r²SCAN": 3.41, "HSE06": 3.47, "PBEsol": 3.26}, {"member": "C_Si–Mg_Si(-2)", "note": "The C is part of the defect itself, on no site of C's own or sharing one, and has 4 C at 1.59 to 1.71 Å. The site of Si that holds C is of kind 1 of 2, which has 4 C at 1.88 to 1.89 Å in the perfect crystal. The site of Si that holds Mg is of kind 1 of 2, which has 4 C at 1.88 to 1.89 Å in the perfect crystal. Another C shifts the other way, by -2.04 eV in r²SCAN.", "r²SCAN": 2.49, "HSE06": 2.55, "PBEsol": 2.36}, {"member": "C_Si–P_Si(+1)", "note": "The C is part of the defect itself, on no site of C's own or sharing one, and has 4 C at 1.66 to 1.72 Å. The site of Si that holds C is of kind 1 of 2, which has 4 C at 1.88 to 1.89 Å in the perfect crystal. The site of Si that holds P is of kind 1 of 2, which has 4 C at 1.88 to 1.89 Å in the perfect crystal.", "r²SCAN": 3.9, "HSE06": 3.98, "PBEsol": 3.74}, {"member": "C_Si–P_Si(-1)", "note": "The C is part of the defect itself, on no site of C's own or sharing one, and has 3 C at 1.60 to 1.61 Å. The site of Si that holds C is of kind 1 of 2, which has 4 C at 1.88 to 1.89 Å in the perfect crystal. The site of Si that holds P is of kind 1 of 2, which has 4 C at 1.88 to 1.89 Å in the perfect crystal. Another C shifts the other way, by -1.37 eV in r²SCAN.", "r²SCAN": 0.73, "HSE06": 0.68, "PBEsol": 0.78}, {"member": "C_Si–Sc_Si(-1)", "note": "The C is part of the defect itself, on no site of C's own or sharing one, and has 4 C at 1.60 to 1.71 Å. The site of Si that holds Sc is of kind 1 of 2, which has 4 C at 1.88 to 1.89 Å in the perfect crystal. The site of Si that holds C is of kind 1 of 2, which has 4 C at 1.88 to 1.89 Å in the perfect crystal.", "r²SCAN": 2.95, "HSE06": 3.01, "PBEsol": 2.8}, {"member": "C_Si–Ti_Si(0)", "note": "The C is part of the defect itself, on no site of C's own or sharing one, and has 4 C at 1.63 to 1.69 Å. The site of Si that holds C is of kind 1 of 2, which has 4 C at 1.88 to 1.89 Å in the perfect crystal. The site of Si that holds Ti is of kind 1 of 2, which has 4 C at 1.88 to 1.89 Å in the perfect crystal.", "r²SCAN": 3.38, "HSE06": 3.44, "PBEsol": 3.22}, {"member": "C_Si–V_Si(+1)", "note": "The C is part of the defect itself, on no site of C's own or sharing one, and has 4 C at 1.66 to 1.67 Å. The site of Si that holds C is of kind 1 of 2, which has 4 C at 1.88 to 1.89 Å in the perfect crystal. The site of Si that holds V is of kind 2 of 2, which has 4 C at 1.89 to 1.90 Å in the perfect crystal.", "r²SCAN": 3.81, "HSE06": 3.89, "PBEsol": 3.63}], "agreement": {"margin": 0.1, "all methods": {"on_each_member's_sign": {"agree": 11, "disagree": 0}, "on_each_pair's_order": {"agree": 46, "disagree": 0, "too_close_to_tell": 9}}, "HSE06 against r²SCAN": {"on_each_member's_sign": {"agree": 11, "disagree": 0}, "on_each_pair's_order": {"agree": 46, "disagree": 0, "too_close_to_tell": 9}, "mean_difference": 0.0664, "mean_absolute_difference_as_percent_of_the_mean_size": 2.4, "mean_absolute_difference_in_changes_between_members_as_percent_of_their_mean_size": 4.9}, "PBEsol against r²SCAN": {"on_each_member's_sign": {"agree": 11, "disagree": 0}, "on_each_pair's_order": {"agree": 46, "disagree": 0, "too_close_to_tell": 9}, "mean_difference": -0.141, "mean_absolute_difference_as_percent_of_the_mean_size": 4.8, "mean_absolute_difference_in_changes_between_members_as_percent_of_their_mean_size": 6.6}}}, {"quantity": "the Si 2p shift of the defect's own Si, or else of the one whose bonds it changes most, or if our count of bonds finds none, of the one within 5.5 Å that has the largest initial-state shift, against its own site in the perfect crystal (or, if it's on none, the mean of the sites), in eV", "methods_and_checks": ["Each is a ΔSCF shift in VASP, with a whole core hole, on r²SCAN's structure in a cell of 160 sites, and is positive for a higher binding energy. A small v is a vacancy. This method missed its lab check: r²SCAN's shifts of hosts' atoms were a mean 56% off those measured for the same bonds at surfaces, at interfaces and in films, mostly too large at charged defects and too small at neutral ones, and its shifts of guests were 89% off. That of Si–H in silicon had the wrong sign, and no metal's line was checked. In our tests on a few gas molecules, the frozen core of this PAW file for Si made Si 2p shifts about 10% larger than all-electron ΔSCF's in PySCF with bonds to F or Cl, and about 20% with bonds to O."], "members": [{"member": "As_Si–C_Si(+1)", "note": "The Si is on or near a site of its own, 3.1 Å from the nearest part of the defect, and has 4 C at 1.86 to 1.95 Å. It was chosen for its initial-state shift. The site of Si that holds As is of kind 1 of 2, which has 4 C at 1.88 to 1.89 Å in the perfect crystal. The site of Si that holds C is of kind 1 of 2, which has 4 C at 1.88 to 1.89 Å in the perfect crystal.", "r²SCAN": 0.46, "HSE06": 0.47, "PBEsol": 0.45}, {"member": "B_Si–C_Si(+1)", "note": "The Si is on or near a site of its own, 3.1 Å from the nearest part of the defect, and has 4 C at 1.86 to 1.95 Å. It was chosen for its initial-state shift. The site of Si that holds C is of kind 1 of 2, which has 4 C at 1.88 to 1.89 Å in the perfect crystal. The site of Si that holds B is of kind 1 of 2, which has 4 C at 1.88 to 1.89 Å in the perfect crystal.", "r²SCAN": 0.53, "HSE06": 0.62, "PBEsol": 0.48}, {"member": "C_Si–P_Si(+1)", "note": "The Si is on or near a site of its own, 3.1 Å from the nearest part of the defect, and has 4 C at 1.88 to 1.95 Å. It was chosen for its initial-state shift. The site of Si that holds C is of kind 1 of 2, which has 4 C at 1.88 to 1.89 Å in the perfect crystal. The site of Si that holds P is of kind 1 of 2, which has 4 C at 1.88 to 1.89 Å in the perfect crystal.", "r²SCAN": 0.53, "HSE06": 0.53, "PBEsol": 0.51}, {"member": "C_Si–V_Si(+1)", "note": "The Si is on or near a site of its own, 3.0 Å from the nearest part of the defect, and has 4 C at 1.87 to 1.92 Å. It was chosen for its initial-state shift. The site of Si that holds C is of kind 1 of 2, which has 4 C at 1.88 to 1.89 Å in the perfect crystal. The site of Si that holds V is of kind 2 of 2, which has 4 C at 1.89 to 1.90 Å in the perfect crystal.", "r²SCAN": 0.47, "HSE06": 0.49, "PBEsol": 0.46}], "agreement": {"margin": 0.1, "all methods": {"on_each_member's_sign": {"agree": 4, "disagree": 0}, "on_each_pair's_order": {"agree": 0, "disagree": 0, "too_close_to_tell": 6}}, "HSE06 against r²SCAN": {"on_each_member's_sign": {"agree": 4, "disagree": 0}, "on_each_pair's_order": {"agree": 0, "disagree": 0, "too_close_to_tell": 6}, "mean_difference": 0.03, "mean_absolute_difference_as_percent_of_the_mean_size": 6.0, "mean_absolute_difference_in_changes_between_members_as_percent_of_their_mean_size": null}, "PBEsol against r²SCAN": {"on_each_member's_sign": {"agree": 4, "disagree": 0}, "on_each_pair's_order": {"agree": 0, "disagree": 0, "too_close_to_tell": 6}, "mean_difference": -0.0225, "mean_absolute_difference_as_percent_of_the_mean_size": 4.5, "mean_absolute_difference_in_changes_between_members_as_percent_of_their_mean_size": null}}}]}